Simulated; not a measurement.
{"series": "Core-level shifts of the host's atoms around a guest on a site of C next to Ga on a site of Si in 4H-SiC", "what_changes": "the guest and the charge, and with them at times the shape or the kind of site", "about": "These values are gathered from the members' own records, and the series may have further members that aren't given here. A pair of members is compared in the methods that have both. The methods disagree on it if two put it in opposite orders, each by more than any stated margin, and it's otherwise too close to tell if one is within that margin. Signs are counted likewise. A percentage is null where the mean size is within the margin. Agreement between methods doesn't show that they're right.", "quantities": [{"quantity": "the Si 2p shift of the defect's own Si, or else of the one whose bonds it changes most, or if our count of bonds finds none, of the one within 5.5 Å that has the largest initial-state shift, against its own site in the perfect crystal (or, if it's on none, the mean of the sites), in eV", "methods_and_checks": ["Each is a ΔSCF shift in VASP, with a whole core hole, on r²SCAN's structure in a cell of 160 sites, and is positive for a higher binding energy. A small v is a vacancy. This method missed its lab check: r²SCAN's shifts of hosts' atoms were a mean 56% off those measured for the same bonds at surfaces, at interfaces and in films, mostly too large at charged defects and too small at neutral ones, and its shifts of guests were 89% off. That of Si–H in silicon had the wrong sign, and no metal's line was checked. In our tests on a few gas molecules, the frozen core of this PAW file for Si made Si 2p shifts about 10% larger than all-electron ΔSCF's in PySCF with bonds to F or Cl, and about 20% with bonds to O."], "members": [{"member": "B_C–Ga_Si(0)", "note": "The Si is on or near a site of its own, 1.9 Å from the nearest part of the defect, and has 3 C at 1.87 to 1.91 Å and 1 B at 1.92 Å. The site of C that holds B is of kind 2 of 2, which has 4 Si at 1.89 Å in the perfect crystal. The site of Si that holds Ga is of kind 2 of 2, which has 4 C at 1.89 to 1.90 Å in the perfect crystal.", "r²SCAN": -0.59, "HSE06": -0.53, "PBEsol": -0.57}, {"member": "Cl_C–Ga_Si(-2)", "note": "The Si is on or near a site of its own, 2.6 Å from the nearest part of the defect, and has 3 C at 1.85 to 1.86 Å and 3 Si at 2.48 to 2.49 Å. The site of C that holds Cl is of kind 1 of 2, which has 4 Si at 1.88 to 1.90 Å in the perfect crystal. The site of Si that holds Ga is of kind 1 of 2, which has 4 C at 1.88 to 1.89 Å in the perfect crystal.", "r²SCAN": -1.71, "HSE06": -1.76, "PBEsol": -1.56}, {"member": "Cl_C–Ga_Si(0)", "note": "The Si is on or near a site of its own, 2.6 Å from the nearest part of the defect, and has 3 C at 1.85 Å and 3 Si at 2.48 to 2.50 Å. The site of Si that holds Ga is of kind 2 of 2, which has 4 C at 1.89 to 1.90 Å in the perfect crystal. The site of C that holds Cl is of kind 1 of 2, which has 4 Si at 1.88 to 1.90 Å in the perfect crystal. Another Si's initial-state shift in r²SCAN is the other way, +1.00 eV against this one's -0.58.", "r²SCAN": -1.14, "HSE06": -1.22, "PBEsol": -0.95}], "agreement": {"margin": 0.1, "all methods": {"on_each_member's_sign": {"agree": 3, "disagree": 0}, "on_each_pair's_order": {"agree": 3, "disagree": 0}}, "HSE06 against r²SCAN": {"on_each_member's_sign": {"agree": 3, "disagree": 0}, "on_each_pair's_order": {"agree": 3, "disagree": 0}, "mean_difference": -0.0233, "mean_absolute_difference_as_percent_of_the_mean_size": 5.5, "mean_absolute_difference_in_changes_between_members_as_percent_of_their_mean_size": 12.5}, "PBEsol against r²SCAN": {"on_each_member's_sign": {"agree": 3, "disagree": 0}, "on_each_pair's_order": {"agree": 3, "disagree": 0}, "mean_difference": 0.12, "mean_absolute_difference_as_percent_of_the_mean_size": 10.5, "mean_absolute_difference_in_changes_between_members_as_percent_of_their_mean_size": 15.2}}}, {"quantity": "the C 1s shift of any C that is bonded to H, or else of the defect's own C, or else of the one whose bonds it changes most, or if our count of bonds finds none, of the one within 5.5 Å that has the largest initial-state shift, against its own site in the perfect crystal (or, if it's on none, the mean of the sites), in eV", "methods_and_checks": ["Each is a ΔSCF shift in VASP, with a whole core hole, on r²SCAN's structure in a cell of 160 sites, and is positive for a higher binding energy. A small v is a vacancy. This method missed its lab check: r²SCAN's shifts of hosts' atoms were a mean 56% off those measured for the same bonds at surfaces, at interfaces and in films, mostly too large at charged defects and too small at neutral ones, and its shifts of guests were 89% off. That of Si–H in silicon had the wrong sign, and no metal's line was checked."], "members": [{"member": "Cl_C–Ga_Si(+2)", "note": "The C is on or near a site of its own, 1.9 Å from the nearest part of the defect, and has 3 Si at 1.85 to 1.87 Å and 1 Ga at 1.93 Å. The site of C that holds Cl is of kind 2 of 2, which has 4 Si at 1.89 Å in the perfect crystal. The site of Si that holds Ga is of kind 2 of 2, which has 4 C at 1.89 to 1.90 Å in the perfect crystal.", "r²SCAN": 0.39, "HSE06": 0.38, "PBEsol": 0.41}, {"member": "F_C–Ga_Si(+2)", "note": "The C is on or near a site of its own, 1.9 Å from the nearest part of the defect, and has 3 Si at 1.85 to 1.88 Å and 1 Ga at 1.93 Å. The site of Si that holds Ga is of kind 2 of 2, which has 4 C at 1.89 to 1.90 Å in the perfect crystal. The site of C that holds F is of kind 2 of 2, which has 4 Si at 1.89 Å in the perfect crystal.", "r²SCAN": 0.45, "HSE06": 0.44, "PBEsol": 0.47}, {"member": "F_C–Ga_Si(0)", "note": "The C is on or near a site of its own, 2.0 Å from the nearest part of the defect, and has 3 Si at 1.85 to 1.87 Å and 1 Ga at 1.95 Å. The site of Si that holds Ga is of kind 2 of 2, which has 4 C at 1.89 to 1.90 Å in the perfect crystal. The site of C that holds F is of kind 2 of 2, which has 4 Si at 1.89 Å in the perfect crystal. Another C's initial-state shift in r²SCAN is the other way, +0.36 eV against this one's -0.07.", "r²SCAN": -0.2, "HSE06": -0.21, "PBEsol": -0.17}], "agreement": {"margin": 0.1, "all methods": {"on_each_member's_sign": {"agree": 3, "disagree": 0}, "on_each_pair's_order": {"agree": 2, "disagree": 0, "too_close_to_tell": 1}}, "HSE06 against r²SCAN": {"on_each_member's_sign": {"agree": 3, "disagree": 0}, "on_each_pair's_order": {"agree": 2, "disagree": 0, "too_close_to_tell": 1}, "mean_difference": -0.01, "mean_absolute_difference_as_percent_of_the_mean_size": 2.9, "mean_absolute_difference_in_changes_between_members_as_percent_of_their_mean_size": 0.0}, "PBEsol against r²SCAN": {"on_each_member's_sign": {"agree": 3, "disagree": 0}, "on_each_pair's_order": {"agree": 2, "disagree": 0, "too_close_to_tell": 1}, "mean_difference": 0.0233, "mean_absolute_difference_as_percent_of_the_mean_size": 6.7, "mean_absolute_difference_in_changes_between_members_as_percent_of_their_mean_size": 1.5}}}]}